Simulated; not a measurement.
{"material": "P-42₁m AgYTe₂(001) on P-1 HfZrO₄(001) [baddeleyite (001)]", "family": "junctions of semiconductors and insulators", "design": {"substrate": "HfZrO4", "film": "AgYTe2", "fit": 1}, "method": "One abrupt interface between two stoichiometric slabs in vacuum, at 0 K, with the film strained to the substrate. Indices are on the axes of each space group's standard setting. Each crystal was relaxed beforehand in r²SCAN+rVV10 in VASP. The learned potential PET-MAD ranked its faces and endings, and with D3 chose the arrangement, and but for magnetic metals and some other magnets set the film's thinning and inner displacements and each slab's far face, which DFT holds as they are. r²SCAN+rVV10 in our DFT code (PAW, 480 eV, dipole correction) relaxed up to 6 Å on each side of the interface, and the same atoms of each slab alone, for up to three pairs of endings. The values are those of the pair with the highest work of separation less the cost of its two cuts, which is the potential's less what the bare slabs gain in DFT. Band edges are those of the unstrained bulk crystals in HSE06, plus any spin–orbit shift from r²SCAN in VASP, lined up by the atoms' potentials in each slab's middle, and followed to the interface along any field there.", "check_against_measurements": {"summary": "The valence offsets were compared with published measurements on 103 pairs, whatever face was measured, and the conduction offsets on 40, many of them derived from measured gaps. They were 0.91 and 0.93 eV off (root mean square). Half of the valence offsets were within 0.38 eV, but 19 missed by over 1 eV, and the worst by 3.9 eV. Sorted afterwards, those with a face that is said to be made neutral by a partly filled plane, or with a warning of a field, did no better than predicting no change, and those with a gap of over 6 eV were about 1.2 eV off. The work and the dipole are unchecked. About a fifth of the library was added after this comparison: most of its magnets, ordered alloys and semimetals, every crystal of over 24 atoms, and those with Pr, Nd or a noble gas.", "properties": {"valence offset": {"bar": "missed, with a mean error in a change of 0.92 eV, against a bar of 0.35 and 1.76 for predicting no change", "least_change_taken_as_resolved": "0.95 eV"}, "conduction offset": {"bar": "missed, with a mean error in a change of 0.70 eV, against a bar of 0.35 and 1.42 for predicting no change", "least_change_taken_as_resolved": "0.95 eV"}}}, "warnings": ["HfZrO₄ is a small ordered cell, which stands for a crystal whose mixed atoms are usually disordered. Its gap and band edges may differ from a random one's by a few tenths of an eV.", "Nothing tests how far the two crystals would react in time, or whether this interface could be grown. Other faces, endings or oxygen contents can give very different values."], "caution": "Some of these results are doubtful; see the notes after them.", "substrate": {"formula": "HfZrO4", "space_group": "P-1", "lattice_lengths_A": [5.118, 5.194, 5.295], "face": "(001)", "cells_in_the_ending": 1, "outer_planes_before_relaxing": "O, ZrO at 0.8 Å, HfO at 1.6 Å, O₂ at 2.5 Å (the cut goes through a plane of O₂, and leaves it partly filled, with O)", "on_the_relaxed_bare_face": "each element's outermost atom lies at a depth of 0.0 Å for O, 0.9 Å for Zr and 1.2 Å for Hf", "hse06_gap_eV": 5.37, "r2scan_rvv10_gap_without_spin_orbit_coupling_eV": 4.29, "spin_orbit_coupling_included": true, "bare_ionisation_energy_eV": 8.3, "bare_electron_affinity_eV": 2.93}, "film": {"formula": "AgYTe2", "space_group": "P-42_1m", "lattice_lengths_A": [7.124, 7.124, 4.634], "face": "(001)", "cells_in_the_ending": 1, "outer_planes_before_relaxing": "Te₂, Y at 0.4 Å, Ag₂ at 1.3 Å, Y at 2.3 Å", "on_the_relaxed_bare_face": "each element's outermost atom lies at a depth of 0.0 Å for Te, 0.8 Å for Y and 1.3 Å for Ag", "note": "The lattice lengths are the unstrained crystal's, and the bare levels the strained film's.", "hse06_gap_eV": 1.44, "r2scan_rvv10_gap_without_spin_orbit_coupling_eV": 1.08, "spin_orbit_coupling_included": true, "bare_ionisation_energy_eV": 5.06, "bare_electron_affinity_eV": 3.62}, "fit": "1 cell of AgYTe₂(001) on 2 of HfZrO₄(001), with [100] along [1-10], in 53.2 Å² and 136 atoms; the film is strained by +3.1% and +1.6% in the plane and −2.7% along its normal", "values": {"valence_offset_eV": 2.85, "conduction_offset_eV": -1.08, "work_of_separation_J_per_m2": 0.95, "shortest_distance_across_A": 2.16, "interface_dipole_eV": -0.39, "alignment": "straddling (type I), with the lower conduction edge in AgYTe₂ and the higher valence edge in AgYTe₂"}, "standard_errors": {}, "definitions": {"valence_offset_eV": "The film's valence edge less the substrate's.", "conduction_offset_eV": "The film's conduction edge less the substrate's.", "work_of_separation_J_per_m2": "The energy to part the interface into two relaxed slabs, with the film still strained.", "shortest_distance_across_A": "The shortest distance between an atom of the substrate and one of the film.", "interface_dipole_eV": "How far joining raises the film's levels against the substrate's, from where a common vacuum level puts them."}, "search": ["the learned potential PET-MAD, with D3's dispersion, relaxed 32 placings of 2 pairs of endings, and has a work of separation of 1.00 J/m² for this one", "HfZrO₄ ends, before relaxing and in one cell of its face, in O, ZrO at 0.8 Å, HfO at 1.6 Å, O₂ at 2.5 Å (the cut goes through a plane of O₂, and leaves it partly filled, with O)", "AgYTe₂ ends, before relaxing and in one cell of its face, in Te₂, Y at 0.4 Å, Ag₂ at 1.3 Å, Y at 2.3 Å", "HfZrO₄'s indices are on its ordered cell's axes, and its (001) is the (001) face of its parent baddeleyite"], "other_endings": ["in the same DFT with HfZrO₄ ending in O, HfO at 0.8 Å, ZrO at 1.5 Å, O₂ at 2.5 Å (the cut goes through a plane of O₂, and leaves it partly filled, with O), which ranks 0.05 J/m² behind: valence offset +2.80 eV, conduction offset −1.13 eV, dipole −0.50 eV and work of separation 0.95 J/m², with a bare ionisation energy of 8.36 eV for HfZrO₄ and Y–O nearest across (its joined cell's furthest atom, of O, moved 0.63 Å)"], "bonding": "shortest distance across 2.16 Å (Y–O, the film's atom first); contacts within 1.17 times their covalent radii and 0.7 Å of both atoms' shortest: Y–O 1.9 per nm² at 2.16 Å, Te–Zr 3.8 per nm² at 3.03–3.08 Å", "structure": {"cell_A": [[-5.106, 5.194, 0.0], [-5.131, -5.194, 0.0], [0.0, 0.0, 56.0]], "symbols": "O O Zr Hf O O O O Hf Zr O O O O Zr Hf O O O O Hf Zr O O O O Zr Hf O O O O Hf Zr O O O O Zr Hf O O O O Hf Zr O O O O Zr Hf O O O O Hf Zr O O O O Zr Hf O O O O Hf Zr O O O O Zr Hf O O O O Hf Zr O O O O Zr Hf O O O O Hf Zr O O Te Te Y Ag Ag Y Te Te Te Te Y Ag Ag Y Te Te Te Te Y Ag Ag Y Te Te Te Te Y Ag Ag Y Te Te Te Te Y Ag Ag Y Te Te", "substrate_atoms": 96, "positions_from_the_learned_potential_A": [[-7.44, -1.47, 6.54], [-5.14, -4.12, 6.88], [-8.68, -0.18, 7.44], [-6.31, -2.71, 7.72], [-4.76, 3.68, 8.2], [-2.76, 1.36, 8.61], [-7.5, -1.19, 9.11], [-5.56, -3.47, 9.65], [-3.85, 2.86, 10.02], [-1.61, 0.26, 10.4], [-5.05, 4.31, 10.77], [-3.2, 1.36, 11.36], [-7.86, -1.33, 11.67], [-0.9, 0.89, 12.36], [-9.41, -0.19, 12.63], [-7.2, -2.78, 13.06], [-5.47, -1.71, 13.34], [-3.63, 1.3, 14.04], [-8.27, -1.25, 14.26], [-6.44, -3.44, 14.96], [-4.7, 2.83, 15.24], [-2.49, 0.24, 15.67], [-5.88, -0.85, 15.94], [-4.07, 1.37, 16.66], [-8.69, -1.33, 16.87], [-1.76, 0.88, 17.58], [-5.15, -0.21, 17.86], [-2.93, 2.4, 18.29], [-6.34, -1.72, 18.56], [-4.5, 1.28, 19.27], [-4.0, 3.93, 19.48], [-2.18, 1.75, 20.19], [-5.58, -2.38, 20.46], [-3.36, 0.23, 20.89], [-6.75, -0.86, 21.17], [-4.93, 1.35, 21.88], [-4.43, 3.85, 22.15], [-2.62, 0.88, 22.8], [-6.03, -0.22, 23.11], [-3.8, 2.37, 23.51], [-7.2, -1.74, 23.8], [-5.3, -3.96, 24.41], [-4.85, 3.9, 24.88], [-2.95, 1.61, 25.37], [-6.51, -2.38, 25.75], [-4.05, 0.15, 26.1], [-7.59, -0.93, 26.56], [-5.46, -3.58, 26.93], [-2.32, -1.47, 6.54], [-5.13, 1.07, 6.88], [-3.56, -0.18, 7.44], [-6.3, 2.48, 7.72], [-4.77, -1.52, 8.2], [-7.87, 1.36, 8.61], [-2.38, -1.19, 9.11], [-5.55, 1.72, 9.65], [-3.86, -2.34, 10.02], [-6.73, 0.26, 10.4], [-5.06, -0.89, 10.77], [-8.32, 1.36, 11.36], [-2.74, -1.33, 11.67], [-6.02, 0.89, 12.36], [-4.29, -0.19, 12.63], [-7.19, 2.41, 13.06], [-5.46, 3.48, 13.34], [-8.75, 1.3, 14.04], [-3.15, -1.25, 14.26], [-6.43, 1.76, 14.96], [-4.72, -2.37, 15.24], [-7.61, 0.24, 15.67], [-5.87, 4.34, 15.94], [-4.09, -3.83, 16.66], [-3.58, -1.33, 16.87], [-6.88, 0.88, 17.58], [-5.14, 4.99, 17.86], [-2.95, -2.79, 18.29], [-6.32, 3.47, 18.56], [-4.51, -3.91, 19.27], [-4.01, -1.26, 19.48], [-7.29, 1.75, 20.19], [-5.57, 2.82, 20.46], [-8.47, 0.23, 20.89], [-1.63, -0.86, 21.17], [-4.93, -3.84, 21.86], [-4.45, -1.34, 22.15], [-7.72, 0.89, 22.79], [-0.91, -0.22, 23.1], [-3.81, -2.83, 23.49], [-2.07, -1.74, 23.82], [-5.31, 1.23, 24.49], [-4.85, -1.3, 24.88], [-8.06, 1.63, 25.39], [-6.44, 2.77, 25.7], [-9.29, 0.27, 26.13], [-2.38, -0.92, 26.49], [-5.25, 1.71, 27.12], [-6.9, 1.96, 49.46], [-2.42, 1.96, 49.46], [-4.67, -3.24, 48.65], [-7.22, -0.64, 48.17], [-2.1, -0.64, 48.17], [-4.65, 1.95, 47.34], [-4.66, -1.02, 46.76], [-9.78, -0.27, 46.76], [-6.75, 1.95, 44.88], [-2.56, 1.95, 44.88], [-4.67, -3.24, 44.55], [-7.22, -0.64, 43.62], [-2.1, -0.64, 43.62], [-4.66, 1.95, 42.67], [-4.66, -1.12, 42.35], [-9.77, -0.17, 42.35], [-6.75, 1.95, 40.37], [-2.56, 1.95, 40.37], [-4.67, -3.24, 40.04], [-7.22, -0.64, 39.11], [-2.1, -0.64, 39.1], [-4.66, 1.95, 38.16], [-4.66, -1.12, 37.84], [-9.77, -0.17, 37.84], [-6.75, 1.95, 35.86], [-2.56, 1.95, 35.86], [-4.67, -3.24, 35.53], [-7.22, -0.64, 34.6], [-2.1, -0.64, 34.59], [-4.66, 1.95, 33.65], [-4.67, -1.11, 33.36], [-9.78, -0.18, 33.37], [-6.82, 1.93, 31.42], [-2.58, 1.91, 31.34], [-4.72, -3.24, 31.05], [-7.08, -0.71, 30.16], [-2.09, -0.64, 30.13], [-4.83, 1.9, 29.2], [-4.61, -1.11, 28.88], [-9.69, -0.33, 29.09]], "relaxed_positions_A": [[-7.44, -1.47, 6.54], [-5.14, -4.12, 6.88], [-8.68, -0.18, 7.44], [-6.31, -2.71, 7.72], [-4.76, 3.68, 8.2], [-2.76, 1.36, 8.61], [-7.5, -1.19, 9.11], [-5.56, -3.47, 9.65], [-3.85, 2.86, 10.02], [-1.61, 0.26, 10.4], [-5.05, 4.31, 10.77], [-3.2, 1.36, 11.36], [-7.86, -1.33, 11.67], [-0.9, 0.89, 12.36], [-9.41, -0.19, 12.63], [-7.2, -2.78, 13.06], [-5.47, -1.71, 13.34], [-3.63, 1.3, 14.04], [-8.27, -1.25, 14.26], [-6.44, -3.44, 14.96], [-4.7, 2.83, 15.24], [-2.49, 0.24, 15.67], [-5.88, -0.85, 15.94], [-4.07, 1.37, 16.66], [-8.69, -1.33, 16.87], [-1.76, 0.88, 17.58], [-5.15, -0.21, 17.86], [-2.93, 2.4, 18.29], [-6.34, -1.72, 18.56], [-4.5, 1.28, 19.27], [-4.0, 3.93, 19.48], [-2.18, 1.75, 20.19], [-5.58, -2.38, 20.46], [-3.36, 0.23, 20.89], [-6.75, -0.86, 21.17], [-4.93, 1.36, 21.87], [-4.43, 3.85, 22.14], [-2.63, 0.87, 22.8], [-6.03, -0.22, 23.11], [-3.8, 2.37, 23.51], [-7.19, -1.75, 23.77], [-5.3, -3.96, 24.39], [-4.85, 3.9, 24.86], [-2.97, 1.64, 25.39], [-6.5, -2.37, 25.74], [-4.07, 0.17, 26.1], [-7.56, -0.88, 26.49], [-5.47, -3.57, 26.9], [-2.32, -1.47, 6.54], [-5.13, 1.07, 6.88], [-3.56, -0.18, 7.44], [-6.3, 2.48, 7.72], [-4.77, -1.52, 8.2], [-7.87, 1.36, 8.61], [-2.38, -1.19, 9.11], [-5.55, 1.72, 9.65], [-3.86, -2.34, 10.02], [-6.73, 0.26, 10.4], [-5.06, -0.89, 10.77], [-8.32, 1.36, 11.36], [-2.74, -1.33, 11.67], [-6.02, 0.89, 12.36], [-4.29, -0.19, 12.63], [-7.19, 2.41, 13.06], [-5.46, 3.48, 13.34], [-8.75, 1.3, 14.04], [-3.15, -1.25, 14.26], [-6.43, 1.76, 14.96], [-4.72, -2.37, 15.24], [-7.61, 0.24, 15.67], [-5.87, 4.34, 15.94], [-4.09, -3.83, 16.66], [-3.58, -1.33, 16.87], [-6.88, 0.88, 17.58], [-5.14, 4.99, 17.86], [-2.95, -2.79, 18.29], [-6.32, 3.47, 18.56], [-4.51, -3.91, 19.27], [-4.01, -1.26, 19.48], [-7.29, 1.75, 20.19], [-5.57, 2.82, 20.46], [-8.47, 0.23, 20.89], [-1.63, -0.86, 21.17], [-4.93, -3.84, 21.85], [-4.44, -1.34, 22.14], [-7.73, 0.88, 22.79], [-0.9, -0.22, 23.1], [-3.8, -2.83, 23.5], [-2.05, -1.77, 23.79], [-5.32, 1.23, 24.48], [-4.85, -1.29, 24.85], [-8.07, 1.66, 25.4], [-6.44, 2.78, 25.7], [-9.29, 0.28, 26.13], [-2.37, -0.89, 26.43], [-5.28, 1.73, 27.12], [-6.93, 1.93, 49.49], [-2.44, 1.92, 49.49], [-4.7, -3.27, 48.68], [-7.25, -0.67, 48.2], [-2.13, -0.68, 48.2], [-4.68, 1.92, 47.37], [-4.69, -1.05, 46.79], [-9.8, -0.3, 46.79], [-6.77, 1.92, 44.91], [-2.59, 1.92, 44.91], [-4.69, -3.28, 44.58], [-7.25, -0.68, 43.65], [-2.13, -0.68, 43.65], [-4.68, 1.92, 42.7], [-4.69, -1.15, 42.38], [-9.8, -0.21, 42.38], [-6.77, 1.92, 40.4], [-2.59, 1.92, 40.4], [-4.69, -3.28, 40.07], [-7.25, -0.68, 39.14], [-2.13, -0.68, 39.14], [-4.68, 1.92, 38.19], [-4.69, -1.15, 37.87], [-9.8, -0.21, 37.87], [-6.77, 1.92, 35.89], [-2.59, 1.92, 35.89], [-4.69, -3.28, 35.56], [-7.25, -0.68, 34.63], [-2.13, -0.68, 34.62], [-4.68, 1.92, 33.68], [-4.7, -1.15, 33.35], [-9.81, -0.21, 33.36], [-6.86, 1.91, 31.46], [-2.61, 1.87, 31.35], [-4.76, -3.28, 31.04], [-7.06, -0.76, 30.18], [-2.06, -0.68, 30.13], [-4.9, 1.86, 29.24], [-4.6, -1.14, 28.84], [-9.67, -0.37, 29.06]], "largest_force_eV_per_A": 0.071}, "notes_on_the_results": {"warnings": ["HfZrO₄'s bare levels, and so the dipole, are those of its partly filled plane, and may be far from a real surface's. So may the line-up, where the crystals hardly bond.", "In the slab of AgYTe₂, the elements' potentials have shifted from the bulk's by amounts that differ by 0.26 eV, and their mean places its edges."]}, "run_times": ["structure search with the learned potential PET-MAD and D3 (136 atoms): 229 s on 16 vCPUs (Intel Xeon).", "r²SCAN+rVV10 potentials and edges of a bulk crystal in our DFT code, 2 runs (8 to 12 atoms): 6 s each on 16 vCPUs (AMD EPYC).", "HSE06 band edges of a bulk crystal in our DFT code, 2 runs (8 to 12 atoms): 9 to 19 s each on 16 vCPUs (AMD EPYC).", "r²SCAN+rVV10 relaxation of a slab in our DFT code, 5 runs (40 to 136 atoms): 46 to 550 s each on 16 vCPUs (Intel Xeon).", "r²SCAN+rVV10 single point of a slab in our DFT code, 5 runs (40 to 136 atoms): 68 to 438 s each on 16 vCPUs (AMD EPYC, Intel Xeon)."]}